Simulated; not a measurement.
{"reaction": "SiBr4 + HN(CH3)2 → SiBr3N(CH3)2 + HBr", "what": "Protolysis in the gas: the N(CH3)2 of HN(CH3)2 takes the place of Br on Si, and that leaves with its H.", "about": "One reaction of two uncharged molecules in the gas. The first is a precursor for atomic layer or chemical vapour deposition, a fragment of one or the product of its earlier exchanges, and the other a co-reactant, etchant, by-product or radical that it may meet. Such reactions run where doses overlap, and are only analogues of those on a surface. The reaction was listed by rule, so the same pair may react faster in another way, and its molecules may never have been made. Each is taken as a monomer, though some, such as BH3 and many of Al's, dimerise. Formulas show which atoms are joined, and no multiple bonds.", "method": {"program": "PySCF 2.15.1, in Gaussian basis sets with density fitting. Elements beyond Kr have scalar-relativistic core potentials, and lighter ones no relativity.", "search": "The learned potential OrbMol-v2 searched each molecule's shapes, conformers and spins. It sought the path from random guesses with the bonds half made, and by drawing the free molecules together, and followed each saddle down on both sides. Isomers of one complex are taken to interconvert freely.", "structures": "The lowest few forms of each molecule and the lowest path's saddles were relaxed in ωB97X-D3(BJ), in def2-TZVP with def2-SVP on C and H. So were that path's intermediates, and the reactants' complex and the deepest one where the potential binds them by over 34 kJ/mol, in one whole spin. That functional also gave the harmonic vibrations (by finite differences), the dipoles, the Mayer bond orders and the Hirshfeld charges, whose free atoms are spherical, spin-restricted Hartree–Fock ones.", "energies": "Single points on those structures in def2-TZVPD, with no counterpoise correction. ωB97M-V is the main method, and each molecule has the spin that is lowest in it. Open shells are unrestricted, and so is a singlet saddle, pair's complex or molecule with a partly filled d shell, where ωB97X-D3(BJ) finds that lower. Those states were tested for stability only in that functional, from which the others start. The d⁰ molecules of Cr, Ru and Os were tested too, unless a doubt says otherwise, but are taken as open shells only where all four functionals prefer that by 8 kJ/mol or more, since exact exchange favours it. Other singlet molecules are restricted and untested. r²SCAN has no exact exchange, and usually puts barriers too low. Spin–orbit coupling is left out, but for the levels of free O, OH and halogen atoms, which are from separate first-order PBE0 runs in our DFT code.", "CCSD(T)": "On restricted Hartree–Fock orbitals with a frozen core, in def2-TZVPP, plus MP2's change on going to def2-QZVPP. It isn't extrapolated to a complete basis. Transition metals' outer s and p shells, and the d shells of Ga to Br and In to I, are correlated in these valence bases with no counterpoise correction, which overbinds their saddles and complexes (by up to 26 kJ/mol, or 39%, in a few tests in MP2).", "thermal_terms": "Ideal gases at 1 bar, of rigid rotors with unscaled harmonic vibrations, each in one conformer. The entropy of modes under about 100 cm⁻¹ is damped by Grimme's formula. All the methods share these terms.", "rates": "Transition-state theory from the free reactants over each saddle, with Eckart's tunnelling. That is in series with their meeting, as hard spheres 5 Å across, and with the products' parting, by detailed balance with such a meeting (or for a single product, with its falling apart at kT/h). They're forward rates, in the limit of high pressure, with any complex in a steady state. An error of 10 kJ/mol changes one eightfold at 300 °C. The shared entropies' error can be tenfold too, and isn't in the spread."}, "known_errors": ["Against measurements on small molecules, ωB97M-V missed three of our five marks. Its reaction enthalpies are off by 7 kJ/mol on average (8%) in 27 cases with no transition metal, which passed, and by 20 (24%) in 14 with one, which missed. Its 16 rates of abstraction are off threefold on average, which passed. Its 12 other rates are off twentyfold, and their changes between like cases by 106%, which missed. The worst are its only two of transition metals: Ti(NMe2)4 with NH3 is ten million times too slow, for no known reason, and Fe(CO)4 with H2, which changes spin, 20,000 times too fast. Its 20 activation energies are off by 7 kJ/mol (42%), which missed. In that order CCSD(T), which lacks that Ti case, is off by 6%, 16%, elevenfold, eightfold and 21%. Four more cases have no calculated rate. Nearly all the rates are of silanes and germanes, and none is of Mo, W, Ru, Rh or Ir, nor of an exchange between centres, a silylation, an addition to an oxo or a transfer of O.", "In 47 random cases with a rate, most of them small, a separate search from other random starts gave one over ten times higher in 1 (2%), by 300,000 times, and over ten times lower in 2.", "DFT refines only the potential's lowest saddle for a stage, unless that fails. "], "molecules": {"SiBr4": {"spin": "singlet", "reacting_bonds": ["Si–Br 2.18 Å, order 1.26"], "charges_e": ["Si +0.25"], "dipole_D": 0.01, "symmetry_number": 12}, "HN(CH3)2": {"spin": "singlet", "reacting_bonds": ["H–N 1.01 Å, order 0.98"], "dipole_D": 1.07, "symmetry_number": 1}, "SiBr3N(CH3)2": {"spin": "singlet", "reacting_bonds": ["Si–N 1.69 Å, order 1.29"], "charges_e": ["Si +0.32"], "dipole_D": 2.57, "symmetry_number": 1}, "HBr": {"spin": "singlet", "reacting_bonds": ["H–Br 1.42 Å, order 0.99"], "dipole_D": 0.95, "symmetry_number": 1}}, "reaction_enthalpy_at_298_K_kJ_mol": {"ωB97M-V": 0.4, "PW6B95-D3(BJ)": 5.9, "PBE0-D3(BJ)": 6.0, "r²SCAN-D4": 4.8, "CCSD(T)": -2.4, "range": "8.4 kJ/mol, of values near zero", "signs": "differ"}, "of_which_zero_point_kJ_mol": -11.5, "reaction_entropy_at_298_K_J_mol_K": -3.1, "ωB97M-V_reaction_free_energy_at_1_bar_kJ_mol": {"100 °C": 1.9, "200 °C": 2.4, "300 °C": 2.9, "400 °C": 3.3}, "paths": [{"whole_spin": "singlet", "tries": 192, "path": "The lowest found. A lower one may exist.", "stages": [{"saddle_between": "the reactants' complex and the products' complex, by descents in DFT", "imaginary_mode_cm-1": "95i", "enthalpy_over_the_free_reactants_at_298_K_kJ_mol": {"ωB97M-V": 12.0, "PW6B95-D3(BJ)": 17.7, "PBE0-D3(BJ)": 9.5, "r²SCAN-D4": 12.8, "range": "8.2 kJ/mol, 63% of their mean size", "signs": "agree"}, "of_which_zero_point_kJ_mol": 5.6, "entropy_at_298_K_J_mol_K": -171.2, "parting": ["Si–Br 3.12 Å, order 0.29", "H–N 1.08 Å, order 0.73"], "forming": ["Si–N 1.84 Å, order 0.91", "H–Br 1.97 Å, order 0.37"], "charge_on_the_first_reactants_atoms_e": -0.34, "structure_Å": "Br 0.00 0.00 0.00; Si -2.03 -0.90 0.20; Br -4.95 -1.90 -0.21; Br -1.64 -3.01 0.47; Br -2.93 0.20 1.83; C -1.99 -1.14 -2.59; H -0.97 -0.76 -2.66; H -1.98 -2.22 -2.41; H -2.54 -0.93 -3.51; N -2.70 -0.48 -1.46; H -3.67 -0.93 -1.35; C -2.89 0.98 -1.68; H -3.39 1.13 -2.64; H -1.92 1.49 -1.67; H -3.53 1.37 -0.88"}]}], "rates": {"°C": [100, 200, 300, 400], "log10_rate_constant_cm3_per_molecule_and_s": {"ωB97M-V": [-17.1, -16.6, -16.3, -16.1], "PW6B95-D3(BJ)": [-17.9, -17.3, -16.8, -16.5], "PBE0-D3(BJ)": [-16.8, -16.4, -16.1, -15.9], "r²SCAN-D4": [-17.2, -16.7, -16.4, -16.1], "range": [1.1, 0.9, 0.7, 0.6]}, "ωB97M-V_log10_chance_per_collision": [-7.7, -7.2, -6.9, -6.7], "ωB97M-V_limited_at_300_°C_by": "a saddle", "ωB97M-V_tunnelling_factor_at_the_highest_saddle": [1.0, 1.0, 1.0, 1.0]}, "run_times": ["search over shapes, conformers and spins, with the learned potential OrbMol-v2, 4 runs (2 to 13 atoms): 14 to 25 s each on 4 vCPUs (AMD EPYC).", "ωB97X-D3(BJ) relaxations and vibrations, and single points in four functionals, in PySCF, 2 runs (5 to 13 atoms): 312 to 724 s each on 8 vCPUs (AMD EPYC).", "ωB97X-D3(BJ) relaxations and vibrations, and single points in four functionals, in PySCF, 2 runs (2 to 10 atoms): 10 to 95 s each on 4 vCPUs (AMD EPYC).", "search for a reaction's path, with the learned potential OrbMol-v2, 2 runs (15 atoms): 343 to 580 s each on 16 vCPUs (AMD EPYC).", "ωB97X-D3(BJ) saddle search and vibrations, and single points in four functionals, in PySCF (15 atoms): 3,108 s on 16 vCPUs (AMD EPYC).", "CCSD(T) in a triple-zeta basis, and MP2 in that and a quadruple-zeta one, in PySCF (5 atoms): 351 s on 16 vCPUs (AMD EPYC).", "CCSD(T) in a triple-zeta basis, and MP2 in that and a quadruple-zeta one, in PySCF, 2 runs (2 to 10 atoms): 6 to 91 s each on 4 vCPUs (AMD EPYC).", "CCSD(T) in a triple-zeta basis, and MP2 in that and a quadruple-zeta one, in PySCF (13 atoms): 2,379 s on 32 vCPUs (Intel Xeon)."]}